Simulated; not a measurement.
{"capacitor": "A film of polar (Pca2₁) ZrO₂ (001), 8 cation planes thick, at the polar bulk's lattice, between Si-ended WSi₂(001) electrodes, polarised upwards, with one O moved from the film's outermost layer into the electrode at the bottom face", "model": "It's a periodic stack at 0 K, which starts as one domain with abrupt, coherent interfaces, though the search may move their outermost anions. One slab of the electrode joins the film's top to the next image's bottom, which shorts the capacitor. The cell's area is 53.3 Å², each plane has 4 of the film's cations, and the electrodes are strained onto it. Unless a change is named, the film starts stoichiometric, with each face ending in half of a plane of O, one for each outermost cation. Polarisation is counted from the cubic fluorite's, with every O kept between its two planes of cations.", "method": "Plane-wave PAW DFT in VASP 6.6.1 at 520 eV, with 4 irreducible k-points, Gaussian smearing of 0.15 eV and no spin. For each face the learned potential PET-MAD proposed structures, from a basin-hopping search of the registry and the outermost atoms' places, at one orientation of the electrode. Where it found several low ones, they were ranked by three DFT steps each, in a film of 6 cation planes whose middle was held as in the bulk. The whole stack's atoms and its third cell vector were then relaxed in r²SCAN+rVV10, with PET-MAD proposing the steps. Every other method is a single point on that structure. In that relaxed stack PET-MAD tried 12 anions to take and 24 places for the atom. After three DFT steps its best starts had 0.00 eV and 0.00 eV over the one that was relaxed in r²SCAN+rVV10, as a neutral cell. The defect repeats every 53 Å² (1.9×10¹⁴ cm⁻²), with its nearest image 7.3 Å away. A defect can trade electrons with the electrodes, and a charged one is then a sheet of charge, which can cost more than a dilute one would. No atom enters or leaves the cell. Where atoms took each other's sites, the defect is given where it ended. The emptied site is carried with the cation planes beside it. The bands' shifts are those of the electrostatic potential at the cations. A barrier is the distance from the Fermi level to the film's band edge, extrapolated to its outermost cations along the straight line of the electrostatic potential at its middle's atoms, whose slope is the field. In a polar (001) fluorite that line is fitted with a tail from each face, which falls to 31% a plane, so its field is the one that the middle would have without the faces' distortions. r²SCAN+rVV10's edges are those of a crystal that repeats the film's middle, on a Γ-centred mesh and without spin–orbit coupling. A layer's offset is null where it lacks a fifth or more of the bulk's anions. The outermost layer has the O on both sides of the outermost cations.", "known_errors": "Against measurements of which electrode takes more oxygen from Hf₀.₅Zr₀.₅O₂, three of four pairs are in the right order, which just misses our mark. TiN rightly comes before RuO₂, Mo and Pt, but W wrongly comes after Pt, by 0.3 eV (9%). Faces of nearly the same energy can have very different barriers, and the search can miss a lower one. Between HfO₂, Hf₀.₅Zr₀.₅O₂ and ZrO₂ on one electrode, beyond the usual shift between those films, 30% of the barriers differed by over 0.25 eV (14% of their mean), and the worst by 2.5 eV, which can reverse the change on switching. So such a difference may come from the face that was found, and not from the film or electrode.", "numerical_checks": "The relaxation took 6 DFT points, and left a largest force of 0.019 eV/Å. A single point with spin ended with no moment over 0.05 µB.", "the_film's_bulk": {"lattice": "stress-free", "atoms_in_its_cell": 12, "that_cell's_r²SCAN+rVV10_edges_A": [5.269, 5.059, 5.081], "angles_deg": [90.0, 90.0, 90.0], "gaps_eV": {"r²SCAN+rVV10": 4.39, "PBEsol": 3.83, "LDA": 3.79, "RPBE": 3.93, "TASK": 5.1, "HSE06": 5.53}, "the_polar_phase's_r²SCAN+rVV10_polarisation_across_the_film_uC_per_cm2": 54.3, "its_PBEsol_optical_permittivity": 5.43}, "the_electrodes": {"crystal": "tetragonal WSi₂", "face": "Si-ended WSi₂(001)", "r²SCAN+rVV10_bulk_a_b_c_A": [3.205, 3.205, 7.793], "principal_strains_to_fit_the_film_percent": [4.0, -0.2], "atomic_planes": 9, "atoms_in_its_first_plane": {"Si": 5}}, "energy_to_make_it_eV": {"r²SCAN+rVV10": 3.78, "PBEsol": 3.4, "LDA": 3.29, "RPBE": 3.53, "the_methods_agree_in_sign": "yes", "PBEsol_on_a_finer_k-mesh": 3.42}, "without_the_defect": {"outcome": "It stays polar, with 117% of the bulk's polarisation across its middle.", "r²SCAN+rVV10_barriers_at_the_bottom_and_top_eV": {"for_electrons": [1.3, 2.18], "for_holes": [3.12, 2.24]}, "r²SCAN+rVV10_upward_field_MV_per_cm": 5.0}, "r²SCAN+rVV10_surroundings": {"the_emptied_site": {"height_above_the_bottom_cation_plane_A": -1.77, "its_nearest_atoms_before_A": "Si 1.71; Zr 2.12; W 2.36; O 2.65; O 2.71; Si 2.77; Si 2.80; O 2.81", "and_after_A": "Zr 2.26; Si 2.35; W 2.42; Si 2.49; O 2.61; O 2.63; O 2.64; Si 2.67"}, "the_moved_or_added_atom": {"height_above_the_bottom_cation_plane_A": -4.92, "its_nearest_atoms_A": "Si 1.81; Si 1.82; W 2.13; W 2.15; Si 2.49; Si 2.57; Si 2.72; Si 2.76", "Bader_charge_e": -1.59, "depth_past_the_electrode's_first_plane_of_metal_A": 2.17}, "electrons_that_the_electrode's_own_atoms_gain_at_the_bottom_and_top_by_Bader": [-0.36, 0.05], "cation_planes_from_the_bottom": {"height_A": [0.0, 2.51, 5.05, 7.59, 10.11, 12.64, 15.14, 17.55], "cations'_offset_above_their_layer's_anions_A": [null, 0.33, 0.34, 0.34, 0.35, 0.36, 0.37, null], "that_offset_in_the_bulk_A": [0.29, 0.29, 0.29, 0.29, 0.29, 0.29, 0.29, 0.29], "states_at_the_Fermi_level_per_eV_and_cation": [0.049, 0.0017, 0.00013, 1.3e-05, 2.3e-05, 0.00032, 0.0067, 0.079], "cations'_mean_Bader_charge_e": [2.52, 2.68, 2.68, 2.68, 2.68, 2.68, 2.67, 2.4], "that_offset_without_the_defect_A": [null, 0.32, 0.33, 0.33, 0.34, 0.35, 0.36, null], "the_defect's_shift_of_the_bands_against_the_Fermi_level_eV": [-0.13, -0.15, -0.12, -0.1, -0.07, -0.05, -0.03, -0.01]}}, "r²SCAN+rVV10_structure": {"formula": "O64Zr32Si30W15", "cell_A": [[5.269, 5.059, 0.0], [-5.269, 5.059, 0.0], [-0.153, 0.07, 33.041]], "only_these_atoms_are_printed": "those within 4.5 Å of the defect", "the_emptied_site_x_y_z_A": [2.29, 6.63, -1.77], "atoms_x_y_z_A": "W 1.08 8.94 -8.03; W -3.13 6.90 -8.02; Si -0.12 0.85 -6.85; Si -1.97 4.87 -6.77; Si -1.03 7.92 -6.76; Si 2.15 6.90 -6.75; Si 1.06 3.86 -6.74; Si 1.04 8.83 -5.52; Si -3.07 6.98 -5.47; Si 3.20 4.85 -5.42; Si -1.01 2.86 -5.41; Si 0.12 5.88 -5.40; O -3.88 5.45 -4.92; W -1.02 7.88 -4.24; W 2.12 6.94 -4.17; W 1.10 3.81 -4.17; W -1.93 4.94 -4.16; W -0.34 0.93 -3.80; Si 1.05 8.99 -2.88; Si 3.06 4.66 -2.81; Si -1.03 3.09 -2.78; Si 0.13 5.85 -2.73; Si 1.83 1.79 -2.58; O 1.04 8.86 -1.22; O 3.29 4.25 -1.19; O -1.26 3.48 -1.16; Zr 5.02 5.11 -0.09; Zr 2.40 2.70 -0.02; Zr -0.26 5.17 0.01; Zr -2.84 2.84 0.10; O 0.64 1.75 0.60; O 3.33 6.19 0.68; O 0.69 6.81 0.68; O 1.30 4.17 1.05; O -1.27 8.79 1.17; O -3.95 4.21 1.24; O -1.35 3.78 1.29"}, "notes_on_the_results": {"doubts": ["At one face or both, the electrode's atoms moved by a median of up to 0.5 Å against the film, so the energy includes its sliding or rearranging."]}, "run_times": ["r²SCAN+rVV10 relaxation of the film's bulk crystal in VASP (12 atoms): 608 s on 32 vCPUs (AMD EPYC).", "r²SCAN+rVV10, PBEsol, LDA, RPBE, TASK band edges of the film's bulk crystal in VASP (12 atoms): 92 s on 32 vCPUs (AMD EPYC).", "HSE06 band edges of the film's bulk crystal in VASP (12 atoms): 2,387 s on 32 vCPUs (AMD EPYC).", "r²SCAN+rVV10 Berry phases and PBEsol optical permittivity of the film's bulk crystal in VASP (12 atoms): 736 s on 32 vCPUs (AMD EPYC).", "r²SCAN+rVV10 relaxation of an electrode's bulk crystal in VASP (6 atoms): 1,018 s on 16 vCPUs (AMD EPYC).", "search for an interface's structure with the learned potential PET-MAD, 2 runs (93 atoms): 480 to 490 s each on 32 vCPUs (AMD EPYC).", "first relaxation of a capacitor with the learned potential PET-MAD, 8 runs (117 to 141 atoms): 13 to 21 s each on 8 vCPUs (Intel Xeon).", "r²SCAN+rVV10 relaxation of a capacitor in VASP, with steps from PET-MAD, 11 runs (117 to 141 atoms): 1,139 to 3,679 s each on 32 vCPUs (AMD EPYC, Intel Xeon).", "search for a defect's site with the learned potential PET-MAD (141 atoms): 339 s on 32 vCPUs (AMD EPYC).", "r²SCAN+rVV10 single point of a capacitor in VASP, with Bader charges by critic2, 2 runs (141 atoms): 855 to 878 s each on 32 vCPUs (AMD EPYC).", "PBEsol, LDA, RPBE single points of a capacitor in VASP, 2 runs (141 atoms): 994 to 1,195 s each on 32 vCPUs (AMD EPYC, Intel Xeon).", "PBEsol single point of a capacitor in VASP, 2 runs (141 atoms): 791 to 1,598 s each on 32 vCPUs (AMD EPYC).", "r²SCAN+rVV10 single point of a capacitor with spin in VASP, 2 runs (141 atoms): 3,302 to 3,348 s each on 32 vCPUs (AMD EPYC, Intel Xeon).", "TASK single point of a capacitor in VASP (141 atoms): 989 s on 32 vCPUs (AMD EPYC).", "r²SCAN+rVV10 band edges and Berry phase of a crystal that repeats the film's middle in VASP (12 atoms): 98 s on 32 vCPUs (AMD EPYC)."]}